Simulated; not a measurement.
{"formula": "Ce2ONSe", "space_group": "P3m1", "property": "plasma frequency and Fermi velocity", "method": {"name": "r²SCAN", "program": "The DFT code and BoltzTraP2 26.3.1", "known_error": "In our tests on 28 metals, its plasma frequencies missed the measured ones by 13% in the median and were mostly too high, most of all in the magnets Fe and FeSn, at 1.7 and 2.6 times the measured."}, "notes": ["BoltzTraP2 interpolated the bands from 656 irreducible k-points. The sums over the Fermi surface are at 300 K, without spin–orbit coupling. The plasma frequency is Drude's, unscreened. All electrons are taken to have one mean free path λ, which isn't calculated. Correlations that make electrons heavier are left out.", "These are the figures of the magnetic order that is given, and can change much with that order.", "Where Ce's 4f states lie at the Fermi level, their correlation can make the real velocity and plasma frequency far lower.", "The remaining notes are on the crystal's structure and ground state.", "r²SCAN leaves the 4f electron of trivalent Ce at the Fermi level, which can make an insulator a metal. A partly filled 4f shell has several states in r²SCAN, and a calculation can end in one that is up to 0.1 eV per atom above the lowest.", "r²SCAN can give a metal moments that are too large, or that the real one lacks, and can choose the wrong order."], "caution": "The crystal's structure or ground state is in some doubt; see the notes after the results.", "values": {"plasma_frequency_eV": 0.51, "rms_fermi_velocity_1e5_m_per_s": 0.44, "resistivity_times_mean_free_path_1e-16_ohm_m2": 88.9, "lowest_plasma_frequency_eV": 0.22, "highest_plasma_frequency_eV": 0.6, "resistivity_times_mean_free_path_along_best_axis_1e-16_ohm_m2": 63.9, "resistivity_times_mean_free_path_along_worst_axis_1e-16_ohm_m2": 404, "spin_polarisation_of_current_percent": 100}, "structure": {"cell": {"a": 3.974, "c": 7.009}, "sites": [["Ce", "1a", 0, 0, 0], ["Ce", "1b", "1/3", "2/3", 0.4104], ["O", "1a", 0, 0, 0.335], ["N", "1b", "1/3", "2/3", 0.0858], ["Se", "1c", "2/3", "1/3", 0.7038]], "relaxed_in": "r²SCAN", "starting_structure": "a guess, made by putting other elements into another crystal's structure, and relaxing or resizing it with learned potentials"}, "ground_state": {"method": "r²SCAN", "program": "dft", "energy_above_hull_meV_per_atom": 0, "magnetic_order": "ferromagnetic", "kind_of_order_is_decided_in_this_method": false}, "notes_on_the_results": {"notes": ["The plasma frequency is 0.60 eV in the ab plane and 0.22 along c, with a root mean square of 0.51.", "The resistivity times λ is 63.9 × 10⁻¹⁶ Ω m² in the ab plane and 404 along c, with a harmonic mean of 88.9.", "The mean plasma frequency is 0.51 eV for the majority spin and 0.00 eV for the minority spin, which add in squares. In these sums the two spins have 0.96 and 0.00 states per eV and atom. With one relaxation time, the current's spin polarisation is 100%, in favour of the majority spin.", "The remaining notes are on the crystal's structure and ground state.", "The magnetic order is undecided, since the lowest states are too close to rank with confidence."]}, "run_times": {"this_property": ["r²SCAN single point with band energies, 5 runs (5 atoms, 1,176 k-points, spin-polarised): from 13 s (bands at 656 k-points) to 26 s (bands at 320 k-points) on 16 vCPUs, summing to 1.8 min.", "BoltzTraP2, band interpolation and Boltzmann transport, 3 runs (5 atoms, 5 bands): from 4 s (101 irreducible k-points) to 6 s (656 irreducible k-points) on 4 vCPUs (AMD EPYC), summing to 15 s.", "Together these used 30 vCPU-minutes."]}}